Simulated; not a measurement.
{"series": "Adsorption of H on the H-ended close-packed faces of group IV", "what_changes": "the crystal", "about": "These values are gathered from the members' own records, and the series may have further members that aren't given here. A pair of members is compared in the methods that have both. The methods disagree on it if two put it in opposite orders, each by more than any stated margin, and it's otherwise too close to tell if one is within that margin. Signs are counted likewise. A percentage is null where the mean size is within the margin. Agreement between methods doesn't show that they're right.", "quantities": [{"quantity": "adsorption energy, in eV", "methods_and_checks": ["Plane-wave PAW DFT, with one adsorbate in a periodic slab's cell. A learned potential proposed the poses, r²SCAN+rVV10 relaxed the best, and the other functionals took its lowest structure, which they relaxed again on metals and left as it was elsewhere, so another form may be lower in them. Each value is for the lowest structure found in which the adsorbate stays whole, counted from the clean slab and the free adsorbate, and is negative for binding. A member that reacted in every start, or in effect in its lowest structure, is missing. Reactions weren't searched for and no barrier was calculated, so a member with no remark on a lower product may be only metastable too. Members can also differ in their cell, as each one's coverage shows, and unlike surfaces in their slab's thickness and in how fully they're ended."], "members": [{"member": "diamond(111), with one H on each top C atom", "note": "1.1 per nm²; no bond to the surface; its class is unchecked against measurements", "r²SCAN+rVV10": -0.12, "rev-vdW-DF2": -0.14, "RPBE-D3": -0.04, "HSE06-D3": 0.01, "ωB97M-V": 0.1}, {"member": "4H-SiC(000-1), with one H on each top C atom", "note": "1.0 per nm²; no bond to the surface; its class is unchecked against measurements", "r²SCAN+rVV10": -0.08, "rev-vdW-DF2": -0.09, "RPBE-D3": -0.06, "HSE06-D3": -0.03, "ωB97M-V": 0.03}, {"member": "4H-SiC(0001), with one H on each top Si atom", "note": "1.0 per nm²; H bonded to the surface's C at 1.10 Å, with 1 Si–C bond of the slab opened; the search also met a lower product of a reaction, at -0.76 eV in r²SCAN+rVV10; its class is unchecked against measurements", "r²SCAN+rVV10": -0.13, "rev-vdW-DF2": -0.26, "RPBE-D3": -0.2, "HSE06-D3": 0.05, "ωB97M-V": 0.09}, {"member": "Si(111), with one H on each top Si atom", "note": "0.9 per nm²; H bonded to the surface's Si at 1.50 Å, with 1 Si–Si bond of the slab opened; the search also met a lower product of a reaction, at -1.20 eV in r²SCAN+rVV10; its class is unchecked against measurements", "r²SCAN+rVV10": -0.81, "rev-vdW-DF2": -0.91, "RPBE-D3": -0.81, "HSE06-D3": -0.75, "ωB97M-V": -0.73}, {"member": "Ge(111), with one H on each top Ge atom", "note": "0.8 per nm²; H bonded to the surface's Ge at 1.55 Å, with 1 Ge–Ge bond of the slab opened; the search also met a lower product of a reaction, at -1.51 eV in r²SCAN+rVV10; its class is unchecked against measurements", "r²SCAN+rVV10": -0.84, "rev-vdW-DF2": -0.98, "RPBE-D3": -0.84, "HSE06-D3": -0.74, "ωB97M-V": -0.79}], "agreement": {"margin": 0.05, "all methods": {"on_each_member's_sign": {"agree": 2, "disagree": 2, "too_close_to_tell": 1}, "on_each_pair's_order": {"agree": 6, "disagree": 1, "too_close_to_tell": 3}}, "rev-vdW-DF2 against r²SCAN+rVV10": {"on_each_member's_sign": {"agree": 5, "disagree": 0}, "on_each_pair's_order": {"agree": 6, "disagree": 0, "too_close_to_tell": 4}, "mean_difference": -0.08, "mean_absolute_difference_as_percent_of_the_mean_size": 20.2, "mean_absolute_difference_in_changes_between_members_as_percent_of_their_mean_size": 16.7}, "RPBE-D3 against r²SCAN+rVV10": {"on_each_member's_sign": {"agree": 4, "disagree": 0, "too_close_to_tell": 1}, "on_each_pair's_order": {"agree": 6, "disagree": 0, "too_close_to_tell": 4}, "mean_difference": 0.006, "mean_absolute_difference_as_percent_of_the_mean_size": 8.6, "mean_absolute_difference_in_changes_between_members_as_percent_of_their_mean_size": 14.5}, "HSE06-D3 against r²SCAN+rVV10": {"on_each_member's_sign": {"agree": 2, "disagree": 0, "too_close_to_tell": 3}, "on_each_pair's_order": {"agree": 6, "disagree": 0, "too_close_to_tell": 4}, "mean_difference": 0.104, "mean_absolute_difference_as_percent_of_the_mean_size": 26.3, "mean_absolute_difference_in_changes_between_members_as_percent_of_their_mean_size": 14.9}, "ωB97M-V against r²SCAN+rVV10": {"on_each_member's_sign": {"agree": 2, "disagree": 2, "too_close_to_tell": 1}, "on_each_pair's_order": {"agree": 6, "disagree": 0, "too_close_to_tell": 4}, "mean_difference": 0.136, "mean_absolute_difference_as_percent_of_the_mean_size": 34.3, "mean_absolute_difference_in_changes_between_members_as_percent_of_their_mean_size": 21.7}}}]}